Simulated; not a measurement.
{"material": "P6₃/mmc NbSe₂(0001) on F-43m SiC(110)", "family": "metals on semiconductors and insulators", "design": {"substrate": "SiC", "film": "NbSe2", "fit": 1}, "method": "One abrupt interface between two stoichiometric slabs in vacuum, at 0 K, with the film strained to the substrate. Indices are on the axes of each space group's standard setting. Each crystal was relaxed beforehand in r²SCAN+rVV10 in VASP. The learned potential PET-MAD ranked its faces and endings, and with D3 chose the arrangement, and but for magnetic metals and some other magnets set the film's thinning and inner displacements and each slab's far face, which DFT holds as they are. r²SCAN+rVV10 in our DFT code (PAW, 480 eV, dipole correction) relaxed up to 6 Å on each side of the interface, and the same atoms of each slab alone, for up to three pairs of endings. The values are those of the pair with the highest work of separation less the cost of its two cuts, which is the potential's less what the bare slabs gain in DFT. Band edges are those of the unstrained bulk crystals in HSE06, plus any spin–orbit shift from r²SCAN in VASP, lined up by the atoms' potentials in each slab's middle, and followed to the interface along any field there.", "check_against_measurements": {"summary": "The barriers were compared with published measurements on 249 pairs, whatever face was measured and with a pair's two barriers related by its measured gap, and were 0.45 eV off for electrons and 0.53 for holes (root mean square), with the largest misses on wide gaps. Their differences between two substrates under one metal beat predicting none, though for electrons only narrowly without the gaps of over 5 eV, but those between two metals on one substrate didn't: they were 0.44 eV off against 0.38, though 70% of those measured at 0.2 eV or more had the right sign. The works were compared with those of 62 pairs, mostly from liquid drops on ceramics or glass and then raised by 28% (the median by which the solid metals' calculated surface energies exceed their liquids' measured surface tensions), and were 0.76 J/m² too high on average, most of all on nitrides, SiC and diamond, and their differences were worse than predicting none (1.04 against 0.54 J/m²). The dipole is unchecked. Where two metals' barriers were calculated to differ by 0.65 eV or more, the measured difference was typically a third of that, so a ranking of metals is the calculation's, and may not hold in real contacts. The 25 electron barriers that were calculated at 0.6 eV or less, with 1.5 eV or more for holes, were 0.5 eV too low on average. About a fifth of the library was added after this comparison: most of its magnets, ordered alloys and semimetals, every crystal of over 24 atoms, and those with Pr, Nd or a noble gas. Eleven electron barriers with those metals, seven of them Cr's, were then 0.77 eV off, or 0.43 without Cr on BN, which was 2.2 eV too low. Three more were stopped unfinished.", "properties": {"electron barrier": {"bar": "missed, with an error in a change of substrate of 0.63 eV, against a bar of 0.40 and 1.31 for predicting no change", "least_change_taken_as_resolved": "0.65 eV"}, "hole barrier": {"bar": "missed, with an error in a change of substrate of 0.80 eV, against a bar of 0.40 and 1.71 for predicting no change", "least_change_taken_as_resolved": "0.8 eV"}}, "failed": {"a barrier's change between two metals on one substrate": "an error of 0.44 eV, against a bar of 0.40 and 0.38 for predicting no change", "work of separation": "an error in a change of 1.04 J/m², against a bar of 0.45 and 0.54 for predicting no change"}}, "known_limit": "Against measurements of liquid metals on crystals with a gap, this method's works of separation did worse than predicting no change. They are those of ideal, clean faces, and can be many times the measured ones, above all on diamond, SiC and nitrides. Our DFT code often warns that a k-mesh, which is shifted off Γ, lacks the crystal's symmetry. For 107 bulk crystals with that warning, the HSE06 gaps were within 0.1 eV of VASP's. Its effect on the slabs is untested.", "warnings": ["Nothing tests how far the two crystals would react in time, or whether this interface could be grown. Other faces, endings or oxygen contents can give very different values."], "caution": "Some of these results are doubtful; see the notes after them.", "substrate": {"formula": "SiC", "space_group": "F-43m", "lattice_lengths_A": [4.35, 4.35, 4.35], "face": "(110)", "cells_in_the_ending": 1, "outer_planes_before_relaxing": "SiC, SiC at 1.5 Å", "on_the_relaxed_bare_face": "each element's outermost atom lies at a depth of 0.0 Å for C and 0.2 Å for Si", "hse06_gap_eV": 2.22, "r2scan_rvv10_gap_without_spin_orbit_coupling_eV": 1.68, "spin_orbit_coupling_included": false, "bare_ionisation_energy_eV": 6.72, "bare_electron_affinity_eV": 4.49}, "film": {"formula": "NbSe2", "space_group": "P6_3/mmc", "lattice_lengths_A": [3.467, 3.467, 12.687], "face": "(0001)", "cells_in_the_ending": 1, "outer_planes_before_relaxing": "Se, Nb at 1.7 Å", "on_the_relaxed_bare_face": "each element's outermost atom lies at a depth of 0.0 Å for Se and 1.7 Å for Nb", "note": "The lattice lengths are the unstrained crystal's, and the bare levels the strained film's.", "bare_work_function_eV": 5.82}, "fit": "5 cells of NbSe₂(0001) on 4 of SiC(110), with [1-100] along [1-10], in 53.5 Å² and 126 atoms; the film is strained by +2.5% and +0.4% in the plane and −1.0% along its normal", "values": {"electron_barrier_eV": 1.01, "hole_barrier_eV": 1.22, "work_of_separation_J_per_m2": 0.68, "shortest_distance_across_A": 2.47, "interface_dipole_eV": 0.32}, "standard_errors": {}, "definitions": {"electron_barrier_eV": "The substrate's conduction edge less the Fermi level.", "hole_barrier_eV": "The Fermi level less the substrate's valence edge.", "work_of_separation_J_per_m2": "The energy to part the interface into two relaxed slabs, with the film still strained.", "shortest_distance_across_A": "The shortest distance between an atom of the substrate and one of the film.", "interface_dipole_eV": "How far joining raises the film's levels against the substrate's, from where a common vacuum level puts them."}, "search": ["the learned potential PET-MAD, with D3's dispersion, relaxed 32 placings, and has a work of separation of 0.81 J/m² for this one", "SiC ends, before relaxing and in one cell of its face, in SiC, SiC at 1.5 Å", "NbSe₂ ends, before relaxing and in one cell of its face, in Se, Nb at 1.7 Å"], "other_endings": [], "bonding": "shortest distance across 2.47 Å (Se–Si, the film's atom first); contacts within 1.17 times their covalent radii and 0.7 Å of both atoms' shortest: Se–Si 5.6 per nm² at 2.47–2.67 Å", "structure": {"cell_A": [[-6.152, 0.0, 0.0], [-3.076, -8.701, 0.0], [0.0, 0.0, 43.2]], "symbols": "Si C Si C Si C Si C Si C Si C Si C Si C Si C Si C Si C Si C Si C Si C Si C Si C Si C Si C Si C Si C Si C Si C Si C Si C Si C Si C Si C Si C Si C Si C Si C Si C Si C Si C Si C Si C Si C Si C Si C Si C Si C Si C Si C Si C Si C Si C Si C Si C Se Nb Se Se Nb Se Se Nb Se Se Nb Se Se Nb Se Se Nb Se Se Nb Se Se Nb Se Se Nb Se Se Nb Se", "substrate_atoms": 96, "positions_from_the_learned_potential_A": [[-4.62, -2.4, 7.48], [-6.15, -3.22, 7.25], [-6.15, -4.35, 8.72], [-4.62, -1.06, 8.75], [-4.62, -2.18, 10.32], [-6.15, -3.27, 10.3], [-6.15, -4.35, 11.84], [-4.62, -1.08, 11.84], [-4.61, -2.18, 13.38], [-6.15, -3.26, 13.38], [-6.15, -4.35, 14.92], [-4.61, -1.09, 14.92], [-4.61, -2.18, 16.45], [-6.15, -3.26, 16.45], [-6.15, -4.35, 17.99], [-4.61, -1.09, 17.99], [-4.61, -2.17, 19.53], [-6.15, -3.26, 19.51], [-6.15, -4.36, 21.03], [-4.61, -1.09, 21.05], [-4.62, -2.17, 22.62], [-6.15, -3.23, 22.57], [-6.15, -4.54, 23.86], [-4.64, -1.05, 24.04], [-1.54, -2.4, 7.48], [-3.08, -3.22, 7.25], [-3.08, -4.35, 8.72], [-1.54, -1.06, 8.75], [-1.54, -2.18, 10.32], [-3.08, -3.27, 10.3], [-3.08, -4.35, 11.84], [-1.54, -1.08, 11.84], [-1.54, -2.18, 13.38], [-3.08, -3.26, 13.38], [-3.08, -4.35, 14.92], [-1.54, -1.09, 14.92], [-1.54, -2.18, 16.45], [-3.08, -3.26, 16.45], [-3.08, -4.35, 17.99], [-1.54, -1.09, 17.99], [-1.54, -2.17, 19.53], [-3.08, -3.27, 19.54], [-3.08, -4.36, 21.08], [-1.54, -1.09, 21.05], [-1.54, -2.17, 22.63], [-3.08, -3.24, 22.63], [-3.08, -4.47, 24.08], [-1.51, -1.04, 24.04], [-4.62, -6.75, 7.48], [-6.15, -7.57, 7.25], [-6.15, -8.7, 8.72], [-4.62, -5.41, 8.75], [-4.62, -6.53, 10.32], [-6.15, -7.62, 10.3], [-6.15, -8.7, 11.84], [-4.62, -5.43, 11.84], [-4.61, -6.53, 13.38], [-6.15, -7.61, 13.38], [-3.08, 0.0, 14.92], [-4.61, -5.44, 14.92], [-4.61, -6.53, 16.45], [-6.15, -7.61, 16.45], [-3.08, 0.0, 17.99], [-4.61, -5.44, 17.99], [-4.61, -6.53, 19.53], [-6.15, -7.61, 19.53], [-3.08, -0.0, 21.08], [-4.62, -5.45, 21.06], [-4.62, -6.53, 22.64], [-6.15, -7.6, 22.66], [-3.08, -0.22, 24.05], [-4.61, -5.38, 24.05], [-7.69, -6.75, 7.48], [-3.08, -7.57, 7.25], [-3.08, -8.7, 8.72], [-7.69, -5.41, 8.75], [-7.69, -6.53, 10.32], [-3.08, -7.62, 10.3], [-3.08, -8.7, 11.84], [-7.69, -5.43, 11.84], [-7.69, -6.53, 13.38], [-3.08, -7.61, 13.38], [-6.15, 0.0, 14.92], [-7.69, -5.44, 14.92], [-7.69, -6.53, 16.45], [-3.08, -7.61, 16.45], [-6.15, 0.0, 17.99], [-7.69, -5.44, 17.99], [-7.69, -6.53, 19.53], [-3.08, -7.61, 19.53], [-0.0, -0.0, 21.07], [-7.69, -5.45, 21.05], [-7.69, -6.53, 22.64], [-3.08, -7.59, 22.62], [-6.15, -0.12, 24.04], [-7.69, -5.36, 24.03], [-1.07, -0.46, 35.95], [-5.18, -0.46, 34.3], [-1.07, -0.46, 32.67], [-6.2, -2.23, 29.81], [-5.23, -0.5, 28.13], [-6.17, -2.27, 26.48], [-4.15, -2.2, 35.95], [-2.1, -2.2, 34.3], [-4.14, -2.2, 32.67], [-3.08, -3.94, 29.71], [-2.01, -2.17, 28.12], [-3.11, -3.87, 26.47], [-4.15, -5.68, 35.95], [-2.1, -5.68, 34.3], [-4.14, -5.68, 32.67], [-3.07, -7.43, 29.78], [-2.09, -5.71, 28.09], [-3.12, -7.51, 26.38], [-7.22, -3.94, 35.95], [-5.18, -3.94, 34.3], [-7.22, -3.94, 32.67], [-6.22, -5.69, 29.8], [-5.18, -3.95, 28.16], [-6.16, -5.71, 26.61], [-7.22, -7.42, 35.95], [-5.18, -7.42, 34.3], [-7.22, -7.42, 32.67], [-3.13, -0.46, 29.74], [-5.08, -7.41, 28.19], [-3.13, -0.34, 26.58]], "relaxed_positions_A": [[-4.62, -2.4, 7.48], [-6.15, -3.22, 7.25], [-6.15, -4.35, 8.72], [-4.62, -1.06, 8.75], [-4.62, -2.18, 10.32], [-6.15, -3.27, 10.3], [-6.15, -4.35, 11.84], [-4.62, -1.08, 11.84], [-4.61, -2.18, 13.38], [-6.15, -3.26, 13.38], [-6.15, -4.35, 14.92], [-4.61, -1.09, 14.92], [-4.61, -2.18, 16.45], [-6.15, -3.26, 16.45], [-6.15, -4.35, 17.99], [-4.61, -1.09, 17.99], [-4.61, -2.17, 19.53], [-6.15, -3.26, 19.53], [-6.15, -4.36, 21.04], [-4.61, -1.09, 21.06], [-4.62, -2.17, 22.62], [-6.15, -3.23, 22.58], [-6.15, -4.5, 23.91], [-4.64, -1.05, 24.05], [-1.54, -2.4, 7.48], [-3.08, -3.22, 7.25], [-3.08, -4.35, 8.72], [-1.54, -1.06, 8.75], [-1.54, -2.18, 10.32], [-3.08, -3.27, 10.3], [-3.08, -4.35, 11.84], [-1.54, -1.08, 11.84], [-1.54, -2.18, 13.38], [-3.08, -3.26, 13.38], [-3.08, -4.35, 14.92], [-1.54, -1.09, 14.92], [-1.54, -2.18, 16.45], [-3.08, -3.26, 16.45], [-3.08, -4.35, 17.99], [-1.54, -1.09, 17.99], [-1.54, -2.17, 19.53], [-3.08, -3.26, 19.54], [-3.07, -4.35, 21.09], [-1.54, -1.08, 21.06], [-1.53, -2.17, 22.63], [-3.08, -3.23, 22.64], [-3.07, -4.44, 24.09], [-1.51, -1.03, 24.05], [-4.62, -6.75, 7.48], [-6.15, -7.57, 7.25], [-6.15, -8.7, 8.72], [-4.62, -5.41, 8.75], [-4.62, -6.53, 10.32], [-6.15, -7.62, 10.3], [-6.15, -8.7, 11.84], [-4.62, -5.43, 11.84], [-4.61, -6.53, 13.38], [-6.15, -7.61, 13.38], [-3.08, 0.0, 14.92], [-4.61, -5.44, 14.92], [-4.61, -6.53, 16.45], [-6.15, -7.61, 16.45], [-3.08, 0.0, 17.99], [-4.61, -5.44, 17.99], [-4.61, -6.53, 19.53], [-6.15, -7.61, 19.54], [-3.07, -0.0, 21.09], [-4.61, -5.45, 21.07], [-4.62, -6.52, 22.65], [-6.15, -7.6, 22.67], [-3.08, -0.19, 24.08], [-4.62, -5.36, 24.07], [-7.69, -6.75, 7.48], [-3.08, -7.57, 7.25], [-3.08, -8.7, 8.72], [-7.69, -5.41, 8.75], [-7.69, -6.53, 10.32], [-3.08, -7.62, 10.3], [-3.08, -8.7, 11.84], [-7.69, -5.43, 11.84], [-7.69, -6.53, 13.38], [-3.08, -7.61, 13.38], [-6.15, 0.0, 14.92], [-7.69, -5.44, 14.92], [-7.69, -6.53, 16.45], [-3.08, -7.61, 16.45], [-6.15, 0.0, 17.99], [-7.69, -5.44, 17.99], [-7.69, -6.53, 19.53], [-3.08, -7.61, 19.53], [0.0, 0.0, 21.08], [-7.69, -5.45, 21.06], [-7.69, -6.52, 22.64], [-3.07, -7.58, 22.63], [-6.15, -0.09, 24.06], [-7.69, -5.36, 24.06], [-1.09, -0.47, 36.03], [-5.2, -0.47, 34.38], [-1.09, -0.46, 32.75], [-6.2, -2.22, 29.81], [-5.25, -0.5, 28.12], [-6.19, -2.25, 26.44], [-4.17, -2.21, 36.03], [-2.13, -2.21, 34.38], [-4.17, -2.2, 32.75], [-3.11, -3.93, 29.71], [-2.0, -2.18, 28.13], [-3.13, -3.88, 26.49], [-4.17, -5.69, 36.03], [-2.13, -5.69, 34.38], [-4.17, -5.69, 32.75], [-3.07, -7.41, 29.76], [-2.06, -5.68, 28.12], [-3.11, -7.47, 26.39], [-7.25, -3.95, 36.03], [-5.2, -3.95, 34.38], [-7.24, -3.94, 32.75], [-6.2, -5.7, 29.81], [-5.21, -3.94, 28.13], [-6.16, -5.72, 26.57], [-7.25, -7.43, 36.03], [-5.2, -7.43, 34.38], [-7.24, -7.43, 32.75], [-3.14, -0.48, 29.73], [-5.1, -7.41, 28.18], [-3.15, -0.37, 26.57]], "largest_force_eV_per_A": 0.041}, "notes_on_the_results": {"warnings": ["Alone, the slab of SiC has states deep in its gap, as a face that isn't fully reconstructed does. Its bare levels, the dipole and the work may therefore be far from a real surface's, and so may the line-up where the crystals hardly bond."]}, "run_times": ["structure search with the learned potential PET-MAD and D3 (126 atoms): 427 s on 16 vCPUs (AMD EPYC).", "r²SCAN+rVV10 potentials and edges of a bulk crystal in our DFT code (2 atoms): 6 s on 16 vCPUs (Intel Xeon).", "HSE06 band edges of a bulk crystal in our DFT code (2 atoms): 8 s on 16 vCPUs (Intel Xeon).", "r²SCAN+rVV10 relaxation of a slab in our DFT code, 3 runs (30 to 126 atoms): 31 to 292 s each on 16 vCPUs (AMD EPYC).", "r²SCAN+rVV10 single point of a slab in our DFT code, 3 runs (30 to 126 atoms): 29 to 305 s each on 16 vCPUs (AMD EPYC)."]}